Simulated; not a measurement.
{"material": "R-3c AlF₃(01-12) on P6₃mc CdS(11-20)", "family": "junctions of semiconductors and insulators", "design": {"substrate": "CdS", "film": "AlF3", "fit": 1}, "method": "One abrupt interface between two stoichiometric slabs in vacuum, at 0 K, with the film strained to the substrate. Indices are on the axes of each space group's standard setting. Each crystal was relaxed beforehand in r²SCAN+rVV10 in VASP. The learned potential PET-MAD ranked its faces and endings, and with D3 chose the arrangement, and but for magnetic metals and some other magnets set the film's thinning and inner displacements and each slab's far face, which DFT holds as they are. r²SCAN+rVV10 in our DFT code (PAW, 480 eV, dipole correction) relaxed up to 6 Å on each side of the interface, and the same atoms of each slab alone, for up to three pairs of endings. The values are those of the pair with the highest work of separation less the cost of its two cuts, which is the potential's less what the bare slabs gain in DFT. Band edges are those of the unstrained bulk crystals in HSE06, plus any spin–orbit shift from r²SCAN in VASP, lined up by the atoms' potentials in each slab's middle, and followed to the interface along any field there.", "check_against_measurements": {"summary": "The valence offsets were compared with published measurements on 103 pairs, whatever face was measured, and the conduction offsets on 40, many of them derived from measured gaps. They were 0.91 and 0.93 eV off (root mean square). Half of the valence offsets were within 0.38 eV, but 19 missed by over 1 eV, and the worst by 3.9 eV. Sorted afterwards, those with a face that is said to be made neutral by a partly filled plane, or with a warning of a field, did no better than predicting no change, and those with a gap of over 6 eV were about 1.2 eV off. The work and the dipole are unchecked. About a fifth of the library was added after this comparison: most of its magnets, ordered alloys and semimetals, every crystal of over 24 atoms, and those with Pr, Nd or a noble gas.", "properties": {"valence offset": {"bar": "missed, with a mean error in a change of 0.92 eV, against a bar of 0.35 and 1.76 for predicting no change", "least_change_taken_as_resolved": "0.95 eV"}, "conduction offset": {"bar": "missed, with a mean error in a change of 0.70 eV, against a bar of 0.35 and 1.42 for predicting no change", "least_change_taken_as_resolved": "0.95 eV"}}}, "known_limit": "Our DFT code often warns that a k-mesh, which is shifted off Γ, lacks the crystal's symmetry. For 107 bulk crystals with that warning, the HSE06 gaps were within 0.1 eV of VASP's. Its effect on the slabs is untested.", "warnings": ["Nothing tests how far the two crystals would react in time, or whether this interface could be grown. Other faces, endings or oxygen contents can give very different values."], "caution": "Some of these results are doubtful; see the notes after them.", "substrate": {"formula": "CdS", "space_group": "P6_3mc", "lattice_lengths_A": [4.149, 4.149, 6.761], "face": "(11-20)", "cells_in_the_ending": 1, "outer_planes_before_relaxing": "Cd₂S₂, Cd₂S₂ at 2.1 Å", "on_the_relaxed_bare_face": "each element's outermost atom lies at a depth of 0.0 Å for S and 0.6 Å for Cd", "hse06_gap_eV": 2.19, "r2scan_rvv10_gap_without_spin_orbit_coupling_eV": 1.59, "spin_orbit_coupling_included": true, "bare_ionisation_energy_eV": 6.67, "bare_electron_affinity_eV": 4.48}, "film": {"formula": "AlF3", "space_group": "R-3c", "lattice_lengths_A": [4.795, 4.795, 12.48], "face": "(01-12)", "cells_in_the_ending": 1, "outer_planes_before_relaxing": "F, F₂ at 1.4 Å, Al₂ at 1.7 Å, F₂ at 2.1 Å (the cut goes through a plane of F₂, and leaves it partly filled, with F)", "on_the_relaxed_bare_face": "each element's outermost atom lies at a depth of 0.0 Å for F and 1.6 Å for Al", "note": "The lattice lengths are the unstrained crystal's, and the bare levels the strained film's.", "hse06_gap_eV": 10.75, "r2scan_rvv10_gap_without_spin_orbit_coupling_eV": 9.22, "spin_orbit_coupling_included": false, "bare_ionisation_energy_eV": 13.55, "bare_electron_affinity_eV": 2.81}, "fit": "2 cells of AlF₃(01-12) on 1 of CdS(11-20), with [2-201] along [0001], in 48.6 Å² and 132 atoms; the film is strained by +4.5% and −2.9% in the plane and +0.2% along its normal", "values": {"valence_offset_eV": -4.91, "conduction_offset_eV": 3.64, "work_of_separation_J_per_m2": 0.93, "shortest_distance_across_A": 2.25, "interface_dipole_eV": 1.97, "alignment": "straddling (type I), with the lower conduction edge in CdS and the higher valence edge in CdS"}, "standard_errors": {}, "definitions": {"valence_offset_eV": "The film's valence edge less the substrate's.", "conduction_offset_eV": "The film's conduction edge less the substrate's.", "work_of_separation_J_per_m2": "The energy to part the interface into two relaxed slabs, with the film still strained.", "shortest_distance_across_A": "The shortest distance between an atom of the substrate and one of the film.", "interface_dipole_eV": "How far joining raises the film's levels against the substrate's, from where a common vacuum level puts them."}, "search": ["the learned potential PET-MAD, with D3's dispersion, relaxed 32 placings, and has a work of separation of 0.94 J/m² for this one", "CdS ends, before relaxing and in one cell of its face, in Cd₂S₂, Cd₂S₂ at 2.1 Å", "AlF₃ ends, before relaxing and in one cell of its face, in F, F₂ at 1.4 Å, Al₂ at 1.7 Å, F₂ at 2.1 Å (the cut goes through a plane of F₂, and leaves it partly filled, with F)"], "other_endings": [], "bonding": "shortest distance across 2.25 Å (F–Cd, the film's atom first); contacts within 1.17 times their covalent radii and 0.7 Å of both atoms' shortest: F–Cd 4.1 per nm² at 2.25–2.28 Å, Al–S 4.1 per nm² at 2.55–2.56 Å", "structure": {"cell_A": [[6.761, 0.0, 0.0], [0.0, 7.187, 0.0], [0.0, 0.0, 51.84]], "symbols": "Cd Cd S S Cd Cd S S Cd Cd S S Cd Cd S S Cd Cd S S Cd Cd S S Cd Cd S S Cd Cd S S Cd Cd S S F F F Al Al F F F F F F Al Al F F F F F F Al Al F F F F F F Al Al F F F F F F Al Al F F F F F F Al Al F F F F F F Al Al F F F F F F Al Al F F F F F F Al Al F F F F F F Al Al F F F F F F Al Al F F F F F F Al Al F F F", "substrate_atoms": 36, "positions_from_the_learned_potential_A": [[6.43, 4.38, 7.28], [3.05, 2.8, 7.28], [4.12, 4.92, 6.67], [0.74, 2.27, 6.67], [6.75, 1.17, 8.79], [3.37, 6.02, 8.79], [4.19, 1.24, 8.89], [0.81, 5.95, 8.89], [6.74, 4.77, 10.98], [3.36, 2.42, 10.98], [4.19, 4.81, 10.91], [0.81, 2.37, 10.91], [0.0, 1.2, 13.01], [3.38, 5.99, 13.01], [4.22, 1.2, 13.01], [0.84, 5.99, 13.01], [0.0, 4.79, 15.08], [3.38, 2.4, 15.08], [4.22, 4.79, 15.08], [0.84, 2.4, 15.08], [0.0, 1.2, 17.16], [3.38, 5.99, 17.16], [4.22, 1.2, 17.16], [0.84, 5.99, 17.16], [6.72, 4.71, 19.14], [3.33, 2.47, 19.15], [4.19, 4.85, 19.28], [0.8, 2.33, 19.29], [6.75, 1.05, 21.4], [3.38, 6.13, 21.37], [4.24, 1.29, 21.19], [0.86, 5.89, 21.19], [6.66, 4.37, 22.96], [3.31, 2.75, 23.03], [4.31, 5.01, 23.46], [0.93, 2.14, 23.5], [0.06, 1.0, 45.17], [4.27, 2.62, 43.65], [2.34, 1.12, 43.9], [0.57, 0.88, 43.59], [3.94, 0.92, 43.25], [3.75, 6.34, 43.3], [5.64, 0.61, 42.99], [3.56, 1.25, 41.59], [4.35, 4.36, 41.73], [4.36, 6.45, 40.18], [5.72, 1.41, 40.32], [4.04, 1.06, 39.88], [0.66, 1.06, 39.96], [3.7, 2.86, 39.65], [2.35, 0.72, 39.53], [0.36, 1.41, 38.18], [4.49, 0.86, 38.19], [4.49, 3.0, 36.72], [2.48, 1.56, 36.85], [0.79, 1.21, 36.45], [4.17, 1.2, 36.46], [3.83, 6.6, 36.19], [5.86, 0.86, 36.06], [3.87, 1.55, 34.72], [4.62, 4.6, 34.72], [4.63, 6.73, 33.25], [5.99, 1.71, 33.38], [4.31, 1.35, 32.99], [0.92, 1.35, 32.99], [3.97, 3.15, 32.72], [2.62, 1.0, 32.6], [0.63, 1.69, 31.26], [4.76, 1.15, 31.26], [4.74, 3.28, 29.71], [2.74, 1.83, 29.9], [1.04, 1.51, 29.52], [4.43, 1.47, 29.52], [4.1, 6.87, 29.3], [6.12, 1.15, 29.12], [4.11, 1.68, 27.76], [4.84, 4.98, 27.77], [4.82, 6.97, 26.09], [6.18, 2.01, 26.38], [4.5, 1.59, 26.0], [4.48, 5.19, 26.02], [4.11, 3.42, 25.94], [2.78, 1.28, 25.65], [4.8, 1.59, 24.29], [3.45, 4.59, 45.17], [0.89, 6.21, 43.65], [5.72, 4.71, 43.9], [3.95, 4.48, 43.59], [0.56, 4.51, 43.25], [0.37, 2.75, 43.3], [2.26, 4.2, 42.99], [0.18, 4.84, 41.59], [0.97, 0.77, 41.73], [0.98, 2.86, 40.18], [2.34, 5.0, 40.32], [0.66, 4.66, 39.88], [4.04, 4.65, 39.96], [0.32, 6.46, 39.65], [5.73, 4.31, 39.53], [3.74, 5.0, 38.18], [1.11, 4.46, 38.19], [1.11, 6.59, 36.72], [5.86, 5.16, 36.85], [4.17, 4.8, 36.45], [0.79, 4.8, 36.46], [0.45, 3.0, 36.19], [2.48, 4.45, 36.06], [0.49, 5.15, 34.72], [1.24, 1.0, 34.72], [1.25, 3.14, 33.25], [2.61, 5.3, 33.38], [0.93, 4.94, 32.99], [4.3, 4.94, 32.99], [0.59, 6.74, 32.72], [6.0, 4.6, 32.6], [4.01, 5.29, 31.26], [1.38, 4.74, 31.26], [1.36, 6.88, 29.74], [6.12, 5.42, 29.91], [4.43, 5.09, 29.52], [1.05, 5.09, 29.52], [0.72, 3.3, 29.28], [2.74, 4.74, 29.11], [0.73, 5.4, 27.77], [1.45, 1.39, 27.77], [1.44, 3.45, 26.2], [2.82, 5.62, 26.39], [1.12, 5.29, 26.02], [1.1, 1.67, 26.02], [0.73, 7.09, 25.86], [6.19, 4.85, 25.68], [1.46, 5.26, 24.32]], "relaxed_positions_A": [[6.43, 4.38, 7.28], [3.05, 2.8, 7.28], [4.12, 4.92, 6.67], [0.74, 2.27, 6.67], [6.75, 1.17, 8.79], [3.37, 6.02, 8.79], [4.19, 1.24, 8.89], [0.81, 5.95, 8.89], [6.74, 4.77, 10.98], [3.36, 2.42, 10.98], [4.19, 4.81, 10.91], [0.81, 2.37, 10.91], [0.0, 1.2, 13.01], [3.38, 5.99, 13.01], [4.22, 1.2, 13.01], [0.84, 5.99, 13.01], [0.0, 4.79, 15.08], [3.38, 2.4, 15.08], [4.22, 4.79, 15.08], [0.84, 2.4, 15.08], [0.0, 1.2, 17.16], [3.38, 5.99, 17.16], [4.22, 1.2, 17.16], [0.84, 5.99, 17.16], [6.72, 4.71, 19.14], [3.33, 2.47, 19.14], [4.19, 4.85, 19.28], [0.8, 2.32, 19.3], [6.74, 1.04, 21.41], [3.36, 6.13, 21.38], [4.23, 1.3, 21.19], [0.85, 5.87, 21.19], [6.65, 4.37, 22.97], [3.3, 2.76, 23.04], [4.3, 5.02, 23.48], [0.93, 2.14, 23.52], [0.07, 1.0, 45.17], [4.27, 2.62, 43.65], [2.34, 1.12, 43.9], [0.58, 0.88, 43.59], [3.95, 0.92, 43.25], [3.76, 6.34, 43.3], [5.65, 0.61, 42.99], [3.57, 1.25, 41.59], [4.36, 4.36, 41.73], [4.36, 6.45, 40.18], [5.72, 1.41, 40.32], [4.05, 1.06, 39.88], [0.67, 1.06, 39.96], [3.7, 2.86, 39.65], [2.36, 0.72, 39.53], [0.36, 1.41, 38.18], [4.49, 0.86, 38.19], [4.5, 3.0, 36.72], [2.48, 1.57, 36.85], [0.8, 1.21, 36.45], [4.17, 1.2, 36.45], [3.84, 6.6, 36.18], [5.87, 0.86, 36.06], [3.88, 1.55, 34.72], [4.63, 4.6, 34.72], [4.63, 6.74, 33.25], [5.99, 1.71, 33.38], [4.31, 1.35, 32.99], [0.93, 1.35, 32.99], [3.97, 3.15, 32.72], [2.62, 1.0, 32.6], [0.63, 1.7, 31.25], [4.76, 1.15, 31.26], [4.74, 3.28, 29.71], [2.74, 1.83, 29.91], [1.05, 1.51, 29.52], [4.43, 1.47, 29.52], [4.11, 6.88, 29.31], [6.13, 1.15, 29.13], [4.12, 1.68, 27.76], [4.84, 4.98, 27.78], [4.82, 6.97, 26.09], [6.19, 2.0, 26.39], [4.5, 1.59, 26.01], [4.49, 5.18, 26.02], [4.13, 3.42, 25.96], [2.79, 1.28, 25.66], [4.8, 1.6, 24.3], [3.45, 4.59, 45.17], [0.89, 6.21, 43.65], [5.72, 4.71, 43.9], [3.96, 4.48, 43.59], [0.57, 4.51, 43.25], [0.38, 2.75, 43.3], [2.27, 4.21, 42.99], [0.19, 4.84, 41.59], [0.98, 0.77, 41.73], [0.98, 2.86, 40.18], [2.34, 5.01, 40.32], [0.67, 4.66, 39.88], [4.05, 4.65, 39.96], [0.32, 6.46, 39.65], [5.74, 4.31, 39.53], [3.75, 5.0, 38.18], [1.11, 4.46, 38.19], [1.12, 6.59, 36.72], [5.86, 5.16, 36.85], [4.18, 4.8, 36.45], [0.79, 4.8, 36.45], [0.46, 3.01, 36.18], [2.49, 4.45, 36.06], [0.5, 5.15, 34.72], [1.25, 1.0, 34.72], [1.25, 3.14, 33.25], [2.61, 5.3, 33.38], [0.93, 4.94, 32.99], [4.31, 4.94, 32.99], [0.59, 6.74, 32.72], [6.0, 4.6, 32.6], [4.01, 5.29, 31.25], [1.38, 4.74, 31.26], [1.36, 6.88, 29.75], [6.12, 5.41, 29.92], [4.43, 5.09, 29.52], [1.05, 5.09, 29.52], [0.72, 3.3, 29.28], [2.74, 4.75, 29.12], [0.74, 5.4, 27.78], [1.45, 1.39, 27.77], [1.44, 3.45, 26.22], [2.83, 5.61, 26.4], [1.13, 5.29, 26.03], [1.11, 1.67, 26.02], [0.74, 7.09, 25.87], [6.19, 4.85, 25.7], [1.46, 5.25, 24.33]], "largest_force_eV_per_A": 0.038}, "notes_on_the_results": {"warnings": ["AlF₃'s bare levels, and so the dipole, are those of its partly filled plane, and may be far from a real surface's. So may the line-up, where the crystals hardly bond."]}, "run_times": ["structure search with the learned potential PET-MAD and D3 (132 atoms): 617 s on 16 vCPUs (AMD EPYC).", "r²SCAN+rVV10 potentials and edges of a bulk crystal in our DFT code, 2 runs (4 to 8 atoms): 5 to 9 s each on 16 vCPUs (AMD EPYC, Intel Xeon).", "HSE06 band edges of a bulk crystal in our DFT code, 2 runs (4 to 8 atoms): 10 to 23 s each on 16 vCPUs (Intel Xeon).", "r²SCAN+rVV10 relaxation of a slab in our DFT code, 3 runs (36 to 132 atoms): 16 to 302 s each on 16 vCPUs (AMD EPYC).", "r²SCAN+rVV10 single point of a slab in our DFT code, 3 runs (36 to 132 atoms): 55 to 105 s each on 16 vCPUs (AMD EPYC, Intel Xeon)."]}